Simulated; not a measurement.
{"reaction": "WCl5 + cyclo[NHSiH2NHSiH2] → W(cyclo[NSiH2NHSiH2])Cl4 + HCl", "site": "cyclo[NHSiH2NHSiH2] stands for a silazane ring of two Si. The surface is silicon nitride.", "what": "Exchange. It breaks W–Cl and H–N, and makes W–N and H–Cl.", "about": "In area-selective deposition, unwanted growth often starts at a few sites or flaws of the surface that should stay bare. This is one first reaction at such a site, of a precursor, a fragment of one, an inhibitor, a co-reactant or a by-product. The second reactant is a small molecule that stands for one site of a surface, and its other groups only cap the bonds that would go on into the solid. It's free in the gas, so it lacks the solid's stiffness, crowding and neighbouring sites, and a cap that bends round and binds can set a value or a trend. Each molecule is taken as a monomer, though some dimerise, as many of Al's do. The entropies and rates are those of two free molecules, so they don't give a chance of sticking to a surface. The reaction was listed by rule, so the same pair may react faster in another way, and its molecules may never have been made. A complex may be held by a cap, and needn't be the lowest. Formulas show which atoms were joined at the start, and no multiple bonds.", "method": {"program": "PySCF 2.15.1, in Gaussian basis sets with density fitting. Elements beyond Kr have scalar-relativistic core potentials, and lighter ones no relativity.", "search": "The learned potential OrbMol-v2 searched each molecule's shapes, conformers and spins. It sought the path from random guesses with the bonds half made, and by drawing the free molecules together, and followed each saddle down on both sides. Isomers of one complex are taken to interconvert freely.", "structures": "The lowest few forms of each molecule and the lowest path's saddles were relaxed in ωB97X-D3(BJ), in def2-TZVP with def2-SVP on C and H. So were that path's intermediates, and the reactants' complex and the deepest one where the potential binds them by over 34 kJ/mol, in one whole spin. That functional also gave the harmonic vibrations (by finite differences), the dipoles, the Mayer bond orders and the Hirshfeld charges, whose free atoms are spherical, spin-restricted Hartree–Fock ones.", "energies": "Single points on those structures in def2-TZVPD, with no counterpoise correction. ωB97M-V is the main method, and each molecule has the spin that is lowest in it. Open shells are unrestricted, and so is a singlet saddle, pair's complex or molecule with a partly filled d shell, where ωB97X-D3(BJ) finds that lower. Those states were tested for stability only in that functional, from which the others start. The d⁰ molecules of Cr, Ru and Os were tested too, unless a doubt says otherwise, but are taken as open shells only where all four functionals prefer that by 8 kJ/mol or more, since exact exchange favours it. Other singlet molecules are restricted and untested. r²SCAN has no exact exchange, and usually puts barriers too low. Spin–orbit coupling is left out, but for the levels of free O, OH and halogen atoms, which are from separate first-order PBE0 runs in our DFT code.", "thermal_terms": "Ideal gases at 1 bar, of rigid rotors with unscaled harmonic vibrations, each in one conformer. The entropy of modes under about 100 cm⁻¹ is damped by Grimme's formula. All the methods share these terms.", "rates": "Transition-state theory from the free reactants over each saddle, with Eckart's tunnelling. That is in series with their meeting, as hard spheres 5 Å across, and with the products' parting, by detailed balance with such a meeting (or for a single product, with its falling apart at kT/h). They're forward rates, in the limit of high pressure, with any complex in a steady state. An error of 10 kJ/mol changes one eightfold at 300 °C. The shared entropies' error can be tenfold too, and isn't in the spread."}, "known_errors": ["Against measurements on small molecules, ωB97M-V missed three of our five marks. Its reaction enthalpies are off by 7 kJ/mol on average (8%) in 27 cases with no transition metal, which passed, and by 20 (24%) in 14 with one, which missed. Its 16 rates of abstraction are off threefold on average, which passed. Its 12 other rates are off twentyfold, and their changes between like cases by 106%, which missed. The worst are its only two of transition metals: Ti(NMe2)4 with NH3 is ten million times too slow, for no known reason, and Fe(CO)4 with H2, which changes spin, 20,000 times too fast. Its 20 activation energies are off by 7 kJ/mol (42%), which missed. In that order CCSD(T), which lacks that Ti case, is off by 6%, 16%, elevenfold, eightfold and 21%. Four more cases have no calculated rate. Nearly all the rates are of silanes and germanes, and none is of Mo, W, Ru, Rh or Ir, nor of an exchange between centres, a silylation, an addition to an oxo or a transfer of O.", "In 47 random cases with a rate, most of them small, a separate search from other random starts gave one over ten times higher in 1 (2%), by 300,000 times, and over ten times lower in 2.", "DFT refines only the potential's lowest saddle for a stage, unless that fails. ", "No site's model was checked against a measurement on a surface. So a small difference between two sites may be chance."], "molecules": {"WCl5": {"spin": "doublet", "reacting_bonds": ["W–Cl 2.30 Å, order 1.10"], "charges_e": ["W +0.51"], "dipole_D": 0.77, "symmetry_number": 6}, "cyclo[NHSiH2NHSiH2]": {"spin": "singlet", "reacting_bonds": ["H–N 1.00 Å, order 0.96"], "dipole_D": 0.0, "symmetry_number": 4}, "W(cyclo[NSiH2NHSiH2])Cl4": {"spin": "doublet", "reacting_bonds": ["W–N 1.84 Å, order 1.33"], "charges_e": ["W +0.57"], "dipole_D": 5.73, "symmetry_number": 2}, "HCl": {"spin": "singlet", "reacting_bonds": ["H–Cl 1.28 Å, order 0.99"], "dipole_D": 1.26, "symmetry_number": 1}}, "reaction_enthalpy_at_298_K_kJ_mol": {"ωB97M-V": -52.9, "PW6B95-D3(BJ)": -46.5, "PBE0-D3(BJ)": -45.9, "r²SCAN-D4": -37.9, "range": "15.0 kJ/mol, 33% of their mean size", "signs": "agree"}, "of_which_zero_point_kJ_mol": -9.3, "reaction_entropy_at_298_K_J_mol_K": -22.2, "ωB97M-V_reaction_free_energy_at_1_bar_kJ_mol": {"100 °C": -44.1, "200 °C": -41.4, "300 °C": -38.7, "400 °C": -36.0}, "paths": [{"whole_spin": "doublet", "tries": 128, "path": "The lowest found. A lower one may exist.", "stages": [{"saddle_between": "the reactants' complex and the products' complex, by descents on the potential, whose saddle is like this one", "imaginary_mode_cm-1": "757i", "enthalpy_over_the_free_reactants_at_298_K_kJ_mol": {"ωB97M-V": -17.2, "PW6B95-D3(BJ)": -16.7, "PBE0-D3(BJ)": -24.7, "r²SCAN-D4": -19.5, "range": "8.0 kJ/mol, 41% of their mean size", "signs": "agree"}, "of_which_zero_point_kJ_mol": -8.1, "entropy_at_298_K_J_mol_K": -177.7, "parting": ["W–Cl 2.68 Å, order 0.45", "H–N 1.46 Å, order 0.21"], "forming": ["W–N 1.97 Å, order 0.93", "H–Cl 1.43 Å, order 0.68"], "charge_on_the_first_reactants_atoms_e": -0.04, "spin_on_them": 0.99, "structure_Å": "W 0.00 0.00 0.00; Cl -1.25 -1.24 -2.02; Cl 1.80 -1.43 -0.33; Cl 0.62 1.38 -1.67; Cl -1.96 1.17 0.42; Cl 0.96 0.87 1.83; N -1.76 -3.20 2.29; H -2.02 -3.80 3.04; Si -0.28 -3.08 1.39; H -0.06 -4.10 0.34; H 0.93 -2.89 2.20; N -0.95 -1.58 0.70; H -1.34 -1.75 -0.69; Si -2.36 -1.65 1.79; H -3.63 -1.65 1.04; H -2.36 -0.62 2.85"}], "lowest_complexes_found": [{"what": "the reactants' complex", "enthalpy_over_the_free_reactants_at_298_K_kJ_mol": {"ωB97M-V": -106.4, "PW6B95-D3(BJ)": -105.8, "PBE0-D3(BJ)": -104.9, "r²SCAN-D4": -95.5, "range": "10.9 kJ/mol, 11% of their mean size", "signs": "agree"}, "entropy_at_298_K_J_mol_K": -176.1, "parting": ["W–Cl 2.30 Å, order 1.09", "H–N 1.02 Å, order 0.88"], "forming": ["W–N 2.20 Å, order 0.50", "H–Cl 2.56 Å, order 0.00"], "charge_on_the_first_reactants_atoms_e": -0.15, "spin_on_them": 0.98}]}], "rates": {"°C": [100, 200, 300, 400], "log10_rate_constant_cm3_per_molecule_and_s": {"ωB97M-V": [-13.3, -13.7, -13.9, -14.0], "PW6B95-D3(BJ)": [-13.4, -13.7, -13.9, -14.0], "PBE0-D3(BJ)": [-12.3, -12.9, -13.2, -13.4], "r²SCAN-D4": [-13.0, -13.4, -13.7, -13.8], "range": [1.1, 0.8, 0.7, 0.6]}, "ωB97M-V_log10_chance_per_collision": [-3.8, -4.2, -4.4, -4.5], "ωB97M-V_limited_at_300_°C_by": "a saddle", "ωB97M-V_tunnelling_factor_at_the_highest_saddle": [1.0, 1.0, 1.0, 1.0]}, "doubts": ["An open 5d shell has strong spin–orbit coupling, which is left out, and can move these energies by tens of kJ/mol.", "Some of these results are doubtful; see the notes after them."], "notes_on_the_results": {"doubts": ["cyclo[NHSiH2NHSiH2] has an imaginary mode, of 164i cm⁻¹, which is counted as real. A lower structure may lie near.", "Its highest saddle lies below the free reactants in electronic energy, where transition-state theory overstates the rate. No barrier was sought on the way into the complex before it."]}, "run_times": ["search over shapes, conformers and spins, with the learned potential OrbMol-v2, 4 runs (2 to 14 atoms): 10 to 52 s each on 4 vCPUs (AMD EPYC).", "ωB97X-D3(BJ) relaxations and vibrations, and single points in four functionals, in PySCF, 2 runs (6 to 14 atoms): 1,793 to 3,250 s each on 16 vCPUs (AMD EPYC, Intel Xeon).", "ωB97X-D3(BJ) relaxations and vibrations, and single points in four functionals, in PySCF (10 atoms): 187 s on 8 vCPUs (AMD EPYC).", "ωB97X-D3(BJ) relaxations and vibrations, and single points in four functionals, in PySCF (2 atoms): 8 s on 4 vCPUs (AMD EPYC).", "search for a reaction's path, with the learned potential OrbMol-v2, 2 runs (16 atoms): 332 to 444 s each on 16 vCPUs (AMD EPYC).", "ωB97X-D3(BJ) saddle search and vibrations, and single points in four functionals, in PySCF (16 atoms): 5,001 s on 16 vCPUs (AMD EPYC).", "ωB97X-D3(BJ) relaxation of a complex, its vibrations, and single points in four functionals, in PySCF (16 atoms): 8,609 s on 16 vCPUs (AMD EPYC)."]}